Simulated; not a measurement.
{"formula": "SrPt2S4", "space_group": "P2_1/m", "property": "elastic stiffness", "method": {"name": "r²SCAN, from the stresses under strains of about 1% with the atoms relaxed, at 0 K", "program": "dft", "known_error": "In our tests of r²SCAN on semiconductors and insulators without moments, the bulk modulus was typically 6% from the measured one (167 crystals), and the shear modulus 4%, mostly too high (57)."}, "notes": ["The constants are the independent ones, in Voigt's notation, with x along a and y in the plane of a and b.", "The first three moduli are a polycrystal's, as Hill's means of Reuss's and Voigt's bounds, and they give the sound speeds and the Debye temperature. The hydrostatic bulk modulus is a single crystal's, in the limit of zero pressure. The minimum conductivity is Cahill's estimate of what vibrations alone would carry in the same solid fully disordered, at high temperature, and isn't the crystal's.", "An elastically stable crystal can still have unstable vibrations.", "The values leave out spin–orbit coupling.", "The remaining notes are on the crystal's structure and ground state.", "The gap in r²SCAN is typically 20 to 30% too narrow, by our tests."], "structure": {"cell": {"a": 6.748, "b": 6.879, "c": 6.829, "beta": 107.94}, "sites": [["Sr", "2e", 0.294, 0.25, 0.5018], ["Pt", "2a", 0, 0, 0], ["Pt", "2e", 0.5105, 0.25, 0.0013], ["S", "2e", 0.0232, 0.25, 0.7789], ["S", "2e", 0.7966, 0.25, 0.4902], ["S", "4f", 0.3602, 0.0075, 0.1449]], "relaxed_in": "r²SCAN", "starting_structure": "a guess, made by putting other elements into a known structure and scaling its cell"}, "values": {"bulk_modulus_GPa": 57.2, "shear_modulus_GPa": 20.2, "young_modulus_GPa": 54.1, "poisson_ratio": 0.34, "elastically_stable": true, "elastic_constants_GPa": {"C11": 85.9, "C12": 47.7, "C13": 45.9, "C22": 115, "C23": 36.7, "C33": 70.6, "C44": 15.6, "C55": 26.1, "C66": 24.8, "C15": -9.3, "C25": -15.3, "C35": 0.0, "C46": -9.9}, "density_g_per_cm3": 6.67, "hydrostatic_bulk_modulus_GPa": 55.4, "bulk_modulus_bounds_GPa": [55.4, 59.1], "shear_modulus_bounds_GPa": [17.6, 22.7], "universal_anisotropy_index": 1.5, "bulk_over_shear_modulus": 2.84, "young_moduli_along_x_y_z_GPa": [48.9, 80.5, 43.0], "linear_compressibilities_along_x_y_z_per_TPa": [5.08, 4.45, 8.55], "longitudinal_sound_speed_km_per_s": 3.55, "transverse_sound_speed_km_per_s": 1.74, "mean_sound_speed_km_per_s": 1.95, "debye_temperature_K": 209, "minimum_lattice_thermal_conductivity_W_per_m_K": 0.5}, "ground_state": {"method": "r²SCAN", "program": "dft", "energy_above_hull_meV_per_atom": 80, "magnetic_order": "none"}, "run_times": {"this_property": ["r²SCAN relaxation in a fixed cell for the elastic constants, 9 runs (14 atoms, 72 k-points): from 9 s (3 steps) to 24 s (6 steps) on 16 vCPUs (AMD EPYC), summing to 2.6 min."]}}